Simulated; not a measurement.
{"formula": "Ba5Pd2Sb", "space_group": "I4/mcm", "property": "plasma frequency and Fermi velocity", "method": {"name": "r²SCAN", "program": "The DFT code and BoltzTraP2 26.3.1", "known_error": "In our tests on 28 metals, its plasma frequencies missed the measured ones by 13% in the median and were mostly too high, most of all in the magnets Fe and FeSn, at 1.7 and 2.6 times the measured."}, "notes": ["BoltzTraP2 interpolated the bands from 4641 irreducible k-points. The sums over the Fermi surface are at 300 K, without spin–orbit coupling. The plasma frequency is Drude's, unscreened. All electrons are taken to have one mean free path λ, which isn't calculated. Correlations that make electrons heavier are left out.", "These are the figures of the magnetic order that is given, and can change much with that order."], "caution": "The crystal's structure or ground state is in some doubt; see the notes after the results.", "values": {"plasma_frequency_eV": 1.71, "rms_fermi_velocity_1e5_m_per_s": 2.35, "resistivity_times_mean_free_path_1e-16_ohm_m2": 42.5, "lowest_plasma_frequency_eV": 1.31, "highest_plasma_frequency_eV": 1.88, "resistivity_times_mean_free_path_along_best_axis_1e-16_ohm_m2": 35.4, "resistivity_times_mean_free_path_along_worst_axis_1e-16_ohm_m2": 70.9, "spin_polarisation_of_current_percent": 2}, "structure": {"cell": {"a": 8.789, "c": 15.452}, "sites": [["Ba", "4c", 0, 0, 0], ["Ba", "16l", 0.1669, 0.6669, 0.1384], ["Pd", "8h", 0.3785, 0.8785, 0], ["Sb", "4a", 0, 0, 0.25]], "relaxed_in": "r²SCAN", "starting_structure": "a guess, made by putting other elements into another crystal's structure, and relaxing or resizing it with learned potentials"}, "ground_state": {"method": "r²SCAN", "program": "dft", "energy_above_hull_meV_per_atom": 37, "magnetic_order": "ferromagnetic", "kind_of_order_is_decided_in_this_method": false}, "notes_on_the_results": {"notes": ["The plasma frequency is 1.88 eV in the ab plane and 1.31 along c, with a root mean square of 1.71.", "The resistivity times λ is 35.4 × 10⁻¹⁶ Ω m² in the ab plane and 70.9 along c, with a harmonic mean of 42.5.", "The mean plasma frequency is 1.22 eV for the majority spin and 1.20 eV for the minority spin, which add in squares. In these sums the two spins have 0.37 and 0.39 states per eV and atom, with root-mean-square velocities of 2.41 and 2.29 × 10⁵ m/s. With one relaxation time, the current's spin polarisation is 2%, in favour of the majority spin.", "The remaining notes are on the crystal's structure and ground state.", "The magnetic order is undecided, since a rougher run with opposed spins, which are slight within the atomic spheres, ended near or below parallel spins and wasn't followed up. DFT often gives a metal weak moments that the real one lacks, so this one's may not be real."]}, "run_times": {"this_property": ["r²SCAN single point with band energies, 25 runs (16 atoms, 144 k-points, spin-polarised): from 38 s (bands at 20 k-points) to 2.8 min (bands at 516 k-points) on 16 vCPUs (AMD EPYC), summing to 50 min.", "BoltzTraP2, band interpolation and Boltzmann transport, 6 runs (16 atoms): from 3 s (15 bands, 20 irreducible k-points) to 24 s (16 bands, 1,608 irreducible k-points) on 4 vCPUs (AMD EPYC), summing to 50 s.", "BoltzTraP2, band interpolation and Boltzmann transport (16 atoms, 16 bands, 4,641 irreducible k-points): 1.7 min on 32 vCPUs (Intel Xeon).", "Together these used 14 vCPU-hours."]}}